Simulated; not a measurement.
{"material": "P-42₁c Pd₄Se(100) on P-3c1 Mg₄Ta₂O₉(0001)", "family": "metals on semiconductors and insulators", "design": {"substrate": "Mg4Ta2O9", "film": "Pd4Se", "fit": 1}, "method": "One abrupt interface between two stoichiometric slabs in vacuum, at 0 K, with the film strained to the substrate. Indices are on the axes of each space group's standard setting. Each crystal was relaxed beforehand in r²SCAN+rVV10 in VASP. The learned potential PET-MAD ranked its faces and endings, and with D3 chose the arrangement, and but for magnetic metals and some other magnets set the film's thinning and inner displacements and each slab's far face, which DFT holds as they are. r²SCAN+rVV10 in our DFT code (PAW, 480 eV, dipole correction) relaxed up to 6 Å on each side of the interface, and the same atoms of each slab alone, for up to three pairs of endings. The values are those of the pair with the highest work of separation less the cost of its two cuts, which is the potential's less what the bare slabs gain in DFT. Band edges are those of the unstrained bulk crystals in HSE06, plus any spin–orbit shift from r²SCAN in VASP, lined up by the atoms' potentials in each slab's middle, and followed to the interface along any field there.", "check_against_measurements": {"summary": "The barriers were compared with published measurements on 249 pairs, whatever face was measured and with a pair's two barriers related by its measured gap, and were 0.45 eV off for electrons and 0.53 for holes (root mean square), with the largest misses on wide gaps. Their differences between two substrates under one metal beat predicting none, though for electrons only narrowly without the gaps of over 5 eV, but those between two metals on one substrate didn't: they were 0.44 eV off against 0.38, though 70% of those measured at 0.2 eV or more had the right sign. The works were compared with those of 62 pairs, mostly from liquid drops on ceramics or glass and then raised by 28% (the median by which the solid metals' calculated surface energies exceed their liquids' measured surface tensions), and were 0.76 J/m² too high on average, most of all on nitrides, SiC and diamond, and their differences were worse than predicting none (1.04 against 0.54 J/m²). The dipole is unchecked. Where two metals' barriers were calculated to differ by 0.65 eV or more, the measured difference was typically a third of that, so a ranking of metals is the calculation's, and may not hold in real contacts. The 25 electron barriers that were calculated at 0.6 eV or less, with 1.5 eV or more for holes, were 0.5 eV too low on average. About a fifth of the library was added after this comparison: most of its magnets, ordered alloys and semimetals, every crystal of over 24 atoms, and those with Pr, Nd or a noble gas. Eleven electron barriers with those metals, seven of them Cr's, were then 0.77 eV off, or 0.43 without Cr on BN, which was 2.2 eV too low. Three more were stopped unfinished.", "properties": {"electron barrier": {"bar": "missed, with an error in a change of substrate of 0.63 eV, against a bar of 0.40 and 1.31 for predicting no change", "least_change_taken_as_resolved": "0.65 eV"}, "hole barrier": {"bar": "missed, with an error in a change of substrate of 0.80 eV, against a bar of 0.40 and 1.71 for predicting no change", "least_change_taken_as_resolved": "0.8 eV"}}, "failed": {"a barrier's change between two metals on one substrate": "an error of 0.44 eV, against a bar of 0.40 and 0.38 for predicting no change", "work of separation": "an error in a change of 1.04 J/m², against a bar of 0.45 and 0.54 for predicting no change"}}, "known_limit": "Against measurements of liquid metals on crystals with a gap, this method's works of separation did worse than predicting no change. They are those of ideal, clean faces, and can be many times the measured ones, above all on diamond, SiC and nitrides.", "warnings": ["Only those faces of Mg₄Ta₂O₉ that have small cells were tried, so it may have one of lower energy.", "Nothing tests how far the two crystals would react in time, or whether this interface could be grown. Other faces, endings or oxygen contents can give very different values."], "caution": "Some of these results are doubtful; see the notes after them.", "substrate": {"formula": "Mg4Ta2O9", "space_group": "P-3c1", "lattice_lengths_A": [5.135, 5.135, 13.96], "face": "(0001)", "cells_in_the_ending": 1, "outer_planes_before_relaxing": "Mg, O₃ at 1.0 Å, Ta at 1.8 Å, Mg at 2.4 Å", "on_the_relaxed_bare_face": "each element's outermost atom lies at a depth of 0.0 Å for Mg, 0.3 Å for O and 1.2 Å for Ta", "hse06_gap_eV": 5.89, "r2scan_rvv10_gap_without_spin_orbit_coupling_eV": 4.82, "spin_orbit_coupling_included": true, "bare_ionisation_energy_eV": 6.44, "bare_electron_affinity_eV": 0.55}, "film": {"formula": "Pd4Se", "space_group": "P-42_1c", "lattice_lengths_A": [5.255, 5.255, 5.677], "face": "(100)", "cells_in_the_ending": 1, "outer_planes_before_relaxing": "Pd, Pd₂ at 0.6 Å, Pd at 1.3 Å, Se at 2.0 Å", "on_the_relaxed_bare_face": "each element's outermost atom lies at a depth of 0.0 Å for Se and 0.6 Å for Pd", "note": "The lattice lengths are the unstrained crystal's, and the bare levels the strained film's.", "bare_work_function_eV": 5.07}, "fit": "3 cells of Pd₄Se(100) on 4 of Mg₄Ta₂O₉(0001), with [010] along [11-20], in 91.4 Å² and 255 atoms; the film is strained by +4.5% and −2.3% in the plane and −1.3% along its normal", "values": {"electron_barrier_eV": 3.09, "hole_barrier_eV": 2.8, "work_of_separation_J_per_m2": 0.94, "shortest_distance_across_A": 2.15, "interface_dipole_eV": 1.43}, "standard_errors": {}, "definitions": {"electron_barrier_eV": "The substrate's conduction edge less the Fermi level.", "hole_barrier_eV": "The Fermi level less the substrate's valence edge.", "work_of_separation_J_per_m2": "The energy to part the interface into two relaxed slabs, with the film still strained.", "shortest_distance_across_A": "The shortest distance between an atom of the substrate and one of the film.", "interface_dipole_eV": "How far joining raises the film's levels against the substrate's, from where a common vacuum level puts them."}, "search": ["the learned potential PET-MAD, with D3's dispersion, relaxed 64 placings of 2 pairs of endings, and has a work of separation of 1.17 J/m² for this one", "Mg₄Ta₂O₉ ends, before relaxing and in one cell of its face, in Mg, O₃ at 1.0 Å, Ta at 1.8 Å, Mg at 2.4 Å", "Pd₄Se ends, before relaxing and in one cell of its face, in Pd, Pd₂ at 0.6 Å, Pd at 1.3 Å, Se at 2.0 Å"], "other_endings": ["in the same DFT with Pd₄Se ending in Se, Pd at 0.7 Å, Pd₂ at 1.3 Å, Pd at 2.0 Å, which ranks 0.56 J/m² behind: electron barrier 3.56 eV, hole barrier 2.33 eV, dipole +1.02 eV and work of separation 0.53 J/m², with a bare work function of 5.12 eV for Pd₄Se and Pd–O nearest across (its joined cell's furthest atom, of Mg, moved 1.67 Å; less sure, for a rearranged joined cell)"], "bonding": "shortest distance across 2.15 Å (Pd–O, the film's atom first); contacts within 1.17 times their covalent radii and 0.7 Å of both atoms' shortest: Pd–O 4.4 per nm² at 2.15–2.25 Å, Pd–Mg 13.1 per nm² at 2.60–3.06 Å", "structure": {"cell_A": [[5.135, 0.0, 0.0], [0.0, 17.789, 0.0], [0.0, 0.0, 48.0]], "symbols": "Mg O O O Ta Mg O O O Mg Ta O O O Mg Mg O O O Ta Mg O O O Mg Ta O O O Mg Mg O O O Ta Mg O O O Mg Ta O O O Mg Mg O O O Ta Mg O O O Mg Ta O O O Mg Mg O O O Ta Mg O O O Mg Ta O O O Mg Mg O O O Ta Mg O O O Mg Ta O O O Mg Mg O O O Ta Mg O O O Mg Ta O O O Mg Mg O O O Ta Mg O O O Mg Ta O O O Mg Mg O O O Ta Mg O O O Mg Ta O O O Mg Mg O O O Ta Mg O O O Mg Ta O O O Mg Mg O O O Ta Mg O O O Mg Ta O O O Mg Mg O O O Ta Mg O O O Mg Ta O O O Mg Se Pd Pd Pd Pd Se Pd Pd Pd Pd Se Pd Pd Pd Pd Se Pd Pd Pd Pd Se Pd Pd Pd Pd Se Pd Pd Pd Pd Se Pd Pd Pd Pd Se Pd Pd Pd Pd Se Pd Pd Pd Pd Se Pd Pd Pd Pd Se Pd Pd Pd Pd Se Pd Pd Pd Pd Se Pd Pd Pd Pd Se Pd Pd Pd Pd Se Pd Pd Pd Pd", "substrate_atoms": 180, "positions_from_the_learned_potential_A": [[5.13, 2.96, 7.33], [4.19, 1.39, 7.72], [1.68, 0.12, 7.72], [1.84, 2.93, 7.72], [5.13, 17.78, 8.55], [2.57, 1.48, 9.08], [3.32, 3.15, 10.04], [0.75, 1.3, 10.04], [3.64, 17.79, 10.04], [5.13, 2.96, 10.9], [0.0, 17.79, 11.53], [1.6, 3.02, 12.35], [4.28, 4.32, 12.35], [4.39, 1.55, 12.35], [2.57, 1.48, 13.3], [5.14, 2.96, 13.75], [0.97, 1.42, 14.71], [3.42, 0.13, 14.71], [3.32, 2.9, 14.71], [0.0, 0.0, 15.52], [2.57, 1.48, 16.19], [4.39, 1.29, 17.02], [1.82, 3.16, 17.02], [1.49, 0.0, 17.02], [5.14, 2.96, 17.85], [0.0, 0.0, 18.52], [3.54, 3.02, 19.33], [0.85, 4.32, 19.33], [0.75, 1.55, 19.33], [2.57, 1.48, 20.28], [5.14, 2.96, 20.73], [4.17, 1.42, 21.69], [1.72, 0.13, 21.69], [1.82, 2.9, 21.69], [0.0, 0.0, 22.52], [2.58, 1.48, 23.16], [3.34, 3.17, 23.99], [0.75, 1.3, 23.99], [3.65, 17.78, 24.0], [0.01, 2.96, 24.95], [0.03, 17.77, 25.5], [1.67, 3.01, 26.27], [4.28, 4.37, 26.31], [4.44, 1.52, 26.3], [2.64, 1.44, 26.89], [2.57, 7.41, 7.33], [1.62, 5.83, 7.72], [4.24, 4.57, 7.72], [4.4, 7.37, 7.72], [2.57, 4.44, 8.55], [5.13, 5.93, 9.08], [0.75, 7.6, 10.04], [3.31, 5.75, 10.04], [1.07, 4.44, 10.04], [2.57, 7.41, 10.9], [2.57, 4.45, 11.53], [4.17, 7.47, 12.35], [1.72, 8.77, 12.35], [1.82, 6.0, 12.35], [5.14, 5.93, 13.3], [2.57, 7.41, 13.75], [3.54, 5.87, 14.71], [0.85, 4.57, 14.71], [0.75, 7.34, 14.71], [2.57, 4.45, 15.52], [5.14, 5.93, 16.19], [1.82, 5.73, 17.02], [4.39, 7.61, 17.02], [4.05, 4.45, 17.02], [2.57, 7.41, 17.85], [2.57, 4.45, 18.52], [0.97, 7.47, 19.33], [3.42, 8.77, 19.33], [3.32, 6.0, 19.33], [5.14, 5.93, 20.28], [2.57, 7.41, 20.73], [1.6, 5.87, 21.69], [4.28, 4.57, 21.69], [4.39, 7.34, 21.69], [2.56, 4.44, 22.51], [0.01, 5.93, 23.17], [0.76, 7.62, 23.99], [3.3, 5.76, 24.0], [1.08, 4.43, 23.98], [2.55, 7.42, 24.97], [2.6, 4.49, 25.48], [4.19, 7.48, 26.27], [1.7, 8.82, 26.29], [1.79, 5.96, 26.3], [5.12, 5.97, 27.04], [5.13, 11.86, 7.33], [4.19, 10.28, 7.72], [1.68, 9.02, 7.72], [1.84, 11.82, 7.72], [5.13, 8.89, 8.55], [2.57, 10.37, 9.08], [3.32, 12.04, 10.04], [0.75, 10.19, 10.04], [3.64, 8.89, 10.04], [5.13, 11.86, 10.9], [0.0, 8.89, 11.53], [1.6, 11.92, 12.35], [4.28, 13.21, 12.35], [4.39, 10.44, 12.35], [2.57, 10.38, 13.3], [0.0, 11.86, 13.75], [0.97, 10.32, 14.71], [3.42, 9.02, 14.71], [3.32, 11.79, 14.71], [0.0, 8.89, 15.52], [2.57, 10.38, 16.19], [4.39, 10.18, 17.02], [1.82, 12.06, 17.02], [1.49, 8.89, 17.02], [0.0, 11.86, 17.85], [0.0, 8.89, 18.52], [3.54, 11.92, 19.33], [0.85, 13.21, 19.33], [0.75, 10.44, 19.33], [2.57, 10.38, 20.28], [0.0, 11.86, 20.73], [4.17, 10.32, 21.69], [1.72, 9.02, 21.69], [1.82, 11.79, 21.69], [0.0, 8.89, 22.51], [2.56, 10.38, 23.16], [3.32, 12.05, 23.99], [0.73, 10.2, 23.99], [3.63, 8.89, 24.0], [5.13, 11.86, 24.97], [5.1, 8.9, 25.48], [1.63, 11.92, 26.31], [4.25, 13.22, 26.27], [4.38, 10.41, 26.32], [2.59, 10.43, 26.99], [2.57, 16.3, 7.33], [1.62, 14.73, 7.72], [4.24, 13.46, 7.72], [4.4, 16.27, 7.72], [2.57, 13.34, 8.55], [5.13, 14.82, 9.08], [0.75, 16.49, 10.04], [3.31, 14.64, 10.04], [1.07, 13.34, 10.04], [2.57, 16.31, 10.9], [2.57, 13.34, 11.53], [4.17, 16.37, 12.35], [1.72, 17.66, 12.35], [1.82, 14.89, 12.35], [0.0, 14.82, 13.3], [2.57, 16.31, 13.75], [3.54, 14.76, 14.71], [0.85, 13.47, 14.71], [0.75, 16.24, 14.71], [2.57, 13.34, 15.52], [0.0, 14.82, 16.19], [1.82, 14.63, 17.02], [4.39, 16.5, 17.02], [4.05, 13.34, 17.02], [2.57, 16.31, 17.85], [2.57, 13.34, 18.52], [0.97, 16.37, 19.33], [3.42, 17.66, 19.33], [3.32, 14.89, 19.33], [0.0, 14.82, 20.28], [2.57, 16.31, 20.73], [1.6, 14.76, 21.69], [4.28, 13.47, 21.69], [4.39, 16.24, 21.69], [2.57, 13.35, 22.51], [5.13, 14.83, 23.17], [0.77, 16.49, 23.99], [3.29, 14.65, 24.0], [1.07, 13.33, 24.0], [2.58, 16.31, 24.96], [2.56, 13.32, 25.48], [4.22, 16.36, 26.3], [1.72, 17.67, 26.29], [1.8, 14.83, 26.37], [5.06, 14.78, 27.01], [2.71, 10.4, 40.67], [3.91, 8.4, 39.85], [4.58, 11.29, 39.41], [2.05, 12.33, 39.26], [1.4, 9.42, 38.88], [0.16, 13.32, 38.12], [3.85, 9.46, 37.36], [3.4, 12.45, 36.8], [0.81, 11.29, 36.72], [1.32, 8.37, 36.19], [2.69, 10.4, 35.48], [4.04, 8.37, 34.8], [4.59, 11.33, 34.25], [2.02, 12.44, 34.11], [1.49, 9.45, 33.57], [0.14, 13.31, 32.84], [3.84, 9.53, 32.03], [3.4, 12.38, 31.63], [0.92, 11.27, 31.54], [1.21, 8.26, 31.0], [2.59, 10.15, 29.94], [3.97, 8.06, 29.44], [4.76, 10.87, 29.15], [2.01, 12.41, 29.14], [1.36, 8.53, 28.45], [2.71, 4.47, 40.67], [3.91, 2.48, 39.85], [4.58, 5.36, 39.41], [2.05, 6.4, 39.26], [1.4, 3.49, 38.88], [0.16, 7.39, 38.12], [3.85, 3.53, 37.36], [3.4, 6.52, 36.8], [0.81, 5.36, 36.72], [1.32, 2.44, 36.19], [2.69, 4.47, 35.48], [4.04, 2.44, 34.8], [4.59, 5.4, 34.25], [2.02, 6.51, 34.11], [1.5, 3.47, 33.63], [0.1, 7.46, 32.95], [3.73, 3.76, 32.0], [3.41, 6.58, 31.71], [0.99, 5.41, 31.81], [1.1, 2.76, 30.98], [3.02, 3.62, 29.64], [4.23, 1.53, 29.29], [4.72, 5.34, 29.61], [2.12, 5.99, 29.29], [1.02, 3.25, 28.36], [2.71, 16.33, 40.67], [3.91, 14.33, 39.85], [4.58, 17.22, 39.41], [2.05, 0.47, 39.26], [1.4, 15.34, 38.88], [0.16, 1.46, 38.12], [3.85, 15.39, 37.36], [3.4, 0.59, 36.8], [0.81, 17.22, 36.72], [1.32, 14.3, 36.19], [2.69, 16.33, 35.48], [4.04, 14.3, 34.8], [4.59, 17.26, 34.25], [2.02, 0.58, 34.11], [1.5, 15.36, 33.61], [0.08, 1.57, 32.9], [3.94, 15.29, 32.13], [3.23, 0.86, 31.7], [0.72, 17.28, 31.72], [1.42, 14.39, 31.0], [2.71, 16.49, 30.41], [4.53, 13.65, 29.44], [4.85, 16.43, 29.34], [1.66, 0.61, 29.3], [2.21, 15.22, 28.49]], "relaxed_positions_A": [[5.13, 2.96, 7.33], [4.19, 1.39, 7.72], [1.68, 0.12, 7.72], [1.84, 2.93, 7.72], [5.13, 17.78, 8.55], [2.57, 1.48, 9.08], [3.32, 3.15, 10.04], [0.75, 1.3, 10.04], [3.64, 17.79, 10.04], [5.13, 2.96, 10.9], [0.0, 17.79, 11.53], [1.6, 3.02, 12.35], [4.28, 4.32, 12.35], [4.39, 1.55, 12.35], [2.57, 1.48, 13.3], [5.14, 2.96, 13.75], [0.97, 1.42, 14.71], [3.42, 0.13, 14.71], [3.32, 2.9, 14.71], [0.0, 0.0, 15.52], [2.57, 1.48, 16.19], [4.39, 1.29, 17.02], [1.82, 3.16, 17.02], [1.49, 0.0, 17.02], [5.14, 2.96, 17.85], [0.0, 0.0, 18.52], [3.54, 3.02, 19.33], [0.85, 4.32, 19.33], [0.75, 1.55, 19.33], [2.57, 1.48, 20.28], [5.14, 2.96, 20.73], [4.17, 1.42, 21.69], [1.72, 0.13, 21.69], [1.82, 2.9, 21.69], [0.0, 0.0, 22.49], [2.58, 1.49, 23.16], [3.36, 3.16, 23.97], [0.75, 1.29, 23.98], [3.67, 17.81, 24.02], [0.04, 2.97, 24.87], [0.07, 17.77, 25.48], [1.74, 2.93, 26.2], [4.32, 4.35, 26.3], [4.5, 1.55, 26.36], [2.7, 1.39, 27.0], [2.57, 7.41, 7.33], [1.62, 5.83, 7.72], [4.24, 4.57, 7.72], [4.4, 7.37, 7.72], [2.57, 4.44, 8.55], [5.13, 5.93, 9.08], [0.75, 7.6, 10.04], [3.31, 5.75, 10.04], [1.07, 4.44, 10.04], [2.57, 7.41, 10.9], [2.57, 4.45, 11.53], [4.17, 7.47, 12.35], [1.72, 8.77, 12.35], [1.82, 6.0, 12.35], [5.14, 5.93, 13.3], [2.57, 7.41, 13.75], [3.54, 5.87, 14.71], [0.85, 4.57, 14.71], [0.75, 7.34, 14.71], [2.57, 4.45, 15.52], [5.14, 5.93, 16.19], [1.82, 5.73, 17.02], [4.39, 7.61, 17.02], [4.05, 4.45, 17.02], [2.57, 7.41, 17.85], [2.57, 4.45, 18.52], [0.97, 7.47, 19.33], [3.42, 8.77, 19.33], [3.32, 6.0, 19.33], [5.14, 5.93, 20.28], [2.57, 7.41, 20.73], [1.6, 5.87, 21.69], [4.28, 4.57, 21.69], [4.39, 7.34, 21.69], [2.57, 4.44, 22.49], [0.01, 5.93, 23.16], [0.78, 7.61, 24.0], [3.32, 5.75, 24.01], [1.1, 4.45, 23.99], [2.58, 7.4, 24.99], [2.63, 4.48, 25.47], [4.23, 7.46, 26.3], [1.73, 8.8, 26.33], [1.8, 5.91, 26.34], [5.12, 5.95, 27.1], [5.13, 11.86, 7.33], [4.19, 10.28, 7.72], [1.68, 9.02, 7.72], [1.84, 11.82, 7.72], [5.13, 8.89, 8.55], [2.57, 10.37, 9.08], [3.32, 12.04, 10.04], [0.75, 10.19, 10.04], [3.64, 8.89, 10.04], [5.13, 11.86, 10.9], [0.0, 8.89, 11.53], [1.6, 11.92, 12.35], [4.28, 13.21, 12.35], [4.39, 10.44, 12.35], [2.57, 10.38, 13.3], [0.0, 11.86, 13.75], [0.97, 10.32, 14.71], [3.42, 9.02, 14.71], [3.32, 11.79, 14.71], [0.0, 8.89, 15.52], [2.57, 10.38, 16.19], [4.39, 10.18, 17.02], [1.82, 12.06, 17.02], [1.49, 8.89, 17.02], [0.0, 11.86, 17.85], [0.0, 8.89, 18.52], [3.54, 11.92, 19.33], [0.85, 13.21, 19.33], [0.75, 10.44, 19.33], [2.57, 10.38, 20.28], [0.0, 11.86, 20.73], [4.17, 10.32, 21.69], [1.72, 9.02, 21.69], [1.82, 11.79, 21.69], [0.01, 8.9, 22.5], [2.57, 10.37, 23.15], [3.31, 12.04, 24.01], [0.75, 10.19, 24.01], [3.65, 8.89, 24.02], [5.14, 11.85, 24.98], [5.13, 8.87, 25.49], [1.63, 11.96, 26.34], [4.25, 13.23, 26.28], [4.44, 10.4, 26.32], [2.63, 10.46, 26.86], [2.57, 16.3, 7.33], [1.62, 14.73, 7.72], [4.24, 13.46, 7.72], [4.4, 16.27, 7.72], [2.57, 13.34, 8.55], [5.13, 14.82, 9.08], [0.75, 16.49, 10.04], [3.31, 14.64, 10.04], [1.07, 13.34, 10.04], [2.57, 16.31, 10.9], [2.57, 13.34, 11.53], [4.17, 16.37, 12.35], [1.72, 17.66, 12.35], [1.82, 14.89, 12.35], [0.0, 14.82, 13.3], [2.57, 16.31, 13.75], [3.54, 14.76, 14.71], [0.85, 13.47, 14.71], [0.75, 16.24, 14.71], [2.57, 13.34, 15.52], [0.0, 14.82, 16.19], [1.82, 14.63, 17.02], [4.39, 16.5, 17.02], [4.05, 13.34, 17.02], [2.57, 16.31, 17.85], [2.57, 13.34, 18.52], [0.97, 16.37, 19.33], [3.42, 17.66, 19.33], [3.32, 14.89, 19.33], [0.0, 14.82, 20.28], [2.57, 16.31, 20.73], [1.6, 14.76, 21.69], [4.28, 13.47, 21.69], [4.39, 16.24, 21.69], [2.57, 13.34, 22.49], [5.14, 14.83, 23.16], [0.78, 16.5, 24.0], [3.3, 14.65, 24.0], [1.07, 13.33, 24.0], [2.61, 16.32, 24.95], [2.57, 13.34, 25.47], [4.22, 16.39, 26.28], [1.74, 17.67, 26.29], [1.77, 14.86, 26.34], [5.04, 14.8, 27.01], [2.51, 10.4, 40.68], [3.7, 8.4, 39.85], [4.38, 11.29, 39.42], [1.85, 12.32, 39.27], [1.2, 9.41, 38.89], [-0.04, 13.32, 38.13], [3.65, 9.46, 37.37], [3.2, 12.45, 36.81], [0.6, 11.29, 36.72], [1.12, 8.37, 36.2], [2.49, 10.4, 35.49], [3.84, 8.36, 34.81], [4.39, 11.32, 34.26], [1.82, 12.44, 34.12], [1.28, 9.48, 33.59], [-0.07, 13.36, 32.86], [3.71, 9.46, 32.11], [3.14, 12.39, 31.69], [0.62, 11.31, 31.52], [1.21, 8.36, 31.05], [2.47, 10.33, 30.16], [4.34, 7.53, 29.49], [4.64, 10.36, 29.17], [1.77, 12.35, 29.05], [1.7, 8.68, 28.5], [2.51, 4.47, 40.68], [3.7, 2.47, 39.85], [4.38, 5.36, 39.42], [1.85, 6.39, 39.27], [1.2, 3.48, 38.89], [-0.04, 7.39, 38.13], [3.65, 3.53, 37.37], [3.2, 6.52, 36.81], [0.6, 5.36, 36.72], [1.12, 2.44, 36.2], [2.49, 4.47, 35.49], [3.84, 2.43, 34.81], [4.39, 5.39, 34.26], [1.82, 6.51, 34.12], [1.3, 3.5, 33.64], [-0.08, 7.45, 32.9], [3.6, 3.61, 32.13], [3.21, 6.45, 31.73], [0.73, 5.37, 31.75], [1.07, 2.66, 30.99], [2.19, 3.76, 29.22], [3.74, 1.93, 29.62], [4.39, 4.77, 29.61], [1.79, 6.12, 29.38], [0.45, 2.73, 27.93], [2.51, 16.33, 40.68], [3.7, 14.33, 39.85], [4.38, 17.22, 39.42], [1.85, 0.46, 39.27], [1.2, 15.34, 38.89], [-0.04, 1.46, 38.13], [3.65, 15.39, 37.37], [3.2, 0.59, 36.81], [0.6, 17.22, 36.72], [1.12, 14.3, 36.2], [2.49, 16.33, 35.49], [3.84, 14.29, 34.81], [4.39, 17.25, 34.26], [1.82, 0.58, 34.12], [1.28, 15.34, 33.62], [-0.11, 1.59, 32.86], [3.68, 15.33, 32.18], [3.09, 0.59, 31.78], [0.58, 17.22, 31.75], [1.2, 14.31, 30.97], [2.48, 16.42, 30.35], [4.33, 13.28, 29.43], [4.72, 16.05, 29.46], [1.32, 0.5, 29.28], [2.15, 15.12, 28.44]], "largest_force_eV_per_A": 0.068}, "notes_on_the_results": {"warnings": ["The joined cell has rearranged, moving an atom of Se in Pd₄Se by 1.3 Å, and another search could end elsewhere.", "Alone, the slab of Pd₄Se has rearranged, moving an atom of Se by 3.1 Å. Its bare levels are that slab's, and the work is measured against it."]}, "run_times": ["structure search with the learned potential PET-MAD and D3 (255 atoms): 567 s on 16 vCPUs (Intel Xeon).", "r²SCAN+rVV10 potentials and edges of a bulk crystal in our DFT code (30 atoms): 8 s on 16 vCPUs (AMD EPYC).", "HSE06 band edges of a bulk crystal in our DFT code (30 atoms): 26 s on 60 vCPUs (AMD EPYC).", "r²SCAN+rVV10 relaxation of a slab in our DFT code, 8 runs (75 to 255 atoms): 560 to 4,237 s each on 16 vCPUs (Intel Xeon).", "r²SCAN+rVV10 single point of a slab in our DFT code, 2 runs (255 atoms): 454 to 724 s each on 60 vCPUs (Intel Xeon).", "r²SCAN+rVV10 single point of a slab in our DFT code, 3 runs (75 to 180 atoms): 243 to 375 s each on 16 vCPUs (Intel Xeon)."]}